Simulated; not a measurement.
{"material": "P2₁/c Co₂Al₉(101) on Fm-3m Li₂O(111)", "family": "metals on semiconductors and insulators", "design": {"substrate": "Li2O", "film": "Co2Al9", "fit": 1}, "method": "One abrupt interface between two stoichiometric slabs in vacuum, at 0 K, with the film strained to the substrate. Each crystal was relaxed beforehand in r²SCAN+rVV10 in VASP. The learned potential PET-MAD ranked its faces and endings, and with D3 chose the arrangement, and but for a ferromagnet set the film's thinning and inner displacements and each slab's far face, which DFT holds as they are. r²SCAN+rVV10 in our DFT code (PAW, 480 eV, dipole correction) relaxed up to 6 Å on each side of the interface, and the same atoms of each slab alone, for up to three pairs of endings. The values are those of the pair with the highest work of separation less what its two cuts cost in the potential. Band edges are those of the unstrained bulk crystals in HSE06, plus any spin–orbit shift from r²SCAN in VASP, lined up by the atoms' potentials in each slab's middle, and followed to the interface along any field there.", "check_against_measurements": {"summary": "The barriers were compared with published measurements on 249 pairs, whatever face was measured and with a pair's two barriers related by its measured gap, and were 0.45 eV off for electrons and 0.53 for holes (root mean square), with the largest misses on wide gaps. Their differences between two substrates under one metal beat predicting none, though for electrons only narrowly without the gaps of over 5 eV, but those between two metals on one substrate didn't: they were 0.44 eV off against 0.38, though 70% of those measured at 0.2 eV or more had the right sign. The works were compared with those of 62 pairs, mostly from liquid drops on ceramics or glass and then raised by 28% (the median by which the solid metals' calculated surface energies exceed their liquids' measured surface tensions), and were 0.76 J/m² too high on average, most of all on nitrides, SiC and diamond, and their differences were worse than predicting none (1.04 against 0.54 J/m²). The dipole is unchecked. Where two metals' barriers were calculated to differ by 0.65 eV or more, the measured difference was typically a third of that, so a ranking of metals is the calculation's, and may not hold in real contacts. The 25 electron barriers that were calculated at 0.6 eV or less, with 1.5 eV or more for holes, were 0.5 eV too low on average. About a fifth of the library was added after this comparison: most of its magnets, ordered alloys and semimetals, every crystal of over 24 atoms, and those with Pr, Nd or a noble gas. Eleven electron barriers with those metals, seven of them Cr's, were then 0.77 eV off, or 0.43 without Cr on BN, which was 2.2 eV too low. Three more were stopped unfinished.", "properties": {"electron barrier": {"bar": "missed, with an error in a change of substrate of 0.63 eV, against a bar of 0.40 and 1.31 for predicting no change", "least_change_taken_as_resolved": "0.65 eV"}, "hole barrier": {"bar": "missed, with an error in a change of substrate of 0.80 eV, against a bar of 0.40 and 1.71 for predicting no change", "least_change_taken_as_resolved": "0.8 eV"}}, "failed": {"a barrier's change between two metals on one substrate": "an error of 0.44 eV, against a bar of 0.40 and 0.38 for predicting no change", "work of separation": "an error in a change of 1.04 J/m², against a bar of 0.45 and 0.54 for predicting no change"}}, "known_limit": "Against measurements of liquid metals on crystals with a gap, this method's works of separation did worse than predicting no change. They are those of ideal, clean faces, and can be many times the measured ones, above all on diamond, SiC and nitrides. Where a line on other endings gives only their values, their warnings weren't printed. Such an ending may have a field, charge in its bands, next to no gap or rearranged atoms, as about half of those in a test of junctions did. Our DFT code often warns that a k-mesh, which is shifted off Γ, lacks the crystal's symmetry. For 107 bulk crystals with that warning, the HSE06 gaps were within 0.1 eV of VASP's. Its effect on the slabs is untested.", "warnings": ["Nothing tests whether the two crystals would react, or whether this interface could be grown. Other faces, endings or oxygen contents can give very different values."], "substrate": {"formula": "Li2O", "space_group": "Fm-3m", "lattice_lengths_A": [4.565, 4.565, 4.565], "face": "(111)", "cells_in_the_ending": 1, "outer_planes_before_relaxing": "Li, O at 0.7 Å, Li at 1.3 Å, Li at 2.6 Å", "hse06_gap_eV": 6.67, "spin_orbit_coupling_included": false, "bare_ionisation_energy_eV": 4.97, "bare_electron_affinity_eV": -1.69}, "film": {"formula": "Co2Al9", "space_group": "P2_1/c", "lattice_lengths_A": [6.127, 6.216, 8.448], "face": "(101)", "cells_in_the_ending": 1, "outer_planes_before_relaxing": "Al, CoAl at 0.5 Å, Al₂ at 0.8 Å, Al₂ at 1.2 Å", "bare_work_function_eV": 4.27}, "fit": "1 cell of Co₂Al₉(101) on 8 of Li₂O(111), with [010] along [10-1], in 72.2 Å² and 223 atoms; the film is strained by +3.9% and +2.8% in the plane and −2.1% along its normal", "values": {"electron_barrier_eV": 3.06, "hole_barrier_eV": 3.61, "work_of_separation_J_per_m2": 0.93, "shortest_distance_across_A": 1.81, "interface_dipole_eV": 2.9}, "standard_errors": {"work_of_separation_J_per_m2": 0.06, "electron_barrier_eV": 0.02, "hole_barrier_eV": 0.02, "interface_dipole_eV": 0.05, "shortest_distance_across_A": 0.01}, "definitions": {"electron_barrier_eV": "The substrate's conduction edge less the Fermi level.", "hole_barrier_eV": "The Fermi level less the substrate's valence edge.", "work_of_separation_J_per_m2": "The energy to part the interface into two relaxed slabs, with the film still strained.", "shortest_distance_across_A": "The shortest distance between an atom of the substrate and one of the film.", "interface_dipole_eV": "How far joining raises the film's levels against the substrate's, from where a common vacuum level puts them.", "standard_errors": "Rough allowances for tied endings, a field in a slab or charge in r²SCAN's bands. They aren't statistical, and leave out the method's own error."}, "search": ["the learned potential PET-MAD, with D3's dispersion, relaxed 48 placings of 3 pairs of endings, and has a work of separation of 1.28 J/m² for this one", "Li₂O ends, before relaxing and in one cell of its face, in Li, O at 0.7 Å, Li at 1.3 Å, Li at 2.6 Å", "Co₂Al₉ ends, before relaxing and in one cell of its face, in Al, CoAl at 0.5 Å, Al₂ at 0.8 Å, Al₂ at 1.2 Å"], "other_endings": ["in the same DFT with Co₂Al₉ ending in Co, Al at 0.5 Å, CoAl at 1.0 Å, Al₂ at 1.3 Å, which ranks 0.01 J/m² behind: electron barrier 3.02 eV, hole barrier 3.65 eV, dipole +3.00 eV and work of separation 1.04 J/m²", "in the same DFT with Co₂Al₉ ending in CoAl, Al₂ at 0.4 Å, Al₂ at 0.7 Å, Al₂ at 1.1 Å, which ranks 0.04 J/m² behind: electron barrier 3.07 eV, hole barrier 3.59 eV, dipole +2.90 eV and work of separation 0.89 J/m²", "another pair of endings ties with the first, in this ranking or in the potential's alone, so its values could have come first"], "bonding": "shortest distance across 1.81 Å (Al–O, the film's atom first); contacts within 1.17 times their covalent radii and 0.7 Å of both atoms' shortest: Al–O 2.8 per nm² at 1.81–1.83 Å, Al–Li 6.9 per nm² at 2.35–2.89 Å, Co–Li 4.2 per nm² at 2.50–2.84 Å", "structure": {"cell_A": [[6.455, 0.0, 0.0], [0.0, 11.181, 0.0], [0.0, 0.0, 43.2]], "symbols": "Li O Li Li O Li Li O Li Li O Li Li O Li Li O Li Li O Li Li O Li Li O Li Li O Li Li O Li Li O Li Li O Li Li O Li Li O Li Li O Li Li O Li Li O Li Li O Li Li O Li Li O Li Li O Li Li O Li Li O Li Li O Li Li O Li Li O Li Li O Li Li O Li Li O Li Li O Li Li O Li Li O Li Li O Li Li O Li Li O Li Li O Li Li O Li Li O Li Li O Li Li O Li Li O Li Li O Li Li O Li Li O Li Li O Li Li O Li Li O Li Li O Li Li O Li Li O Li Li O Li Li O Li Li O Li Li O Li Li O Li Co Al Al Al Al Al Al Al Al Co Al Co Al Al Al Al Al Al Al Al Co Al Co Al Al Al Al Al Al Al Al Co Al Co Al Al Al Al Al Al Al Al Co Al Co Al Al Al Al Al Al Al Al Co Al", "substrate_atoms": 168, "positions_from_the_learned_potential_A": [[0.0, 1.86, 6.94], [4.84, 2.79, 7.57], [1.62, 0.93, 8.23], [4.84, 2.79, 9.54], [1.62, 0.93, 10.2], [0.0, 1.86, 10.84], [1.61, 0.93, 12.15], [0.0, 1.86, 12.81], [4.84, 2.8, 13.47], [0.0, 1.86, 14.78], [4.84, 2.8, 15.44], [1.61, 0.93, 16.1], [4.84, 2.8, 17.42], [1.61, 0.93, 18.08], [0.0, 1.86, 18.74], [1.62, 0.94, 20.03], [0.02, 1.87, 20.74], [4.88, 2.84, 21.3], [6.4, 1.92, 22.76], [0.11, 0.04, 23.5], [1.92, 1.03, 23.71], [3.23, 1.86, 6.94], [1.62, 2.79, 7.57], [4.85, 0.93, 8.23], [1.61, 2.79, 9.54], [4.85, 0.93, 10.2], [3.23, 1.86, 10.84], [4.84, 0.93, 12.15], [3.23, 1.86, 12.81], [1.61, 2.8, 13.47], [3.23, 1.86, 14.78], [1.61, 2.8, 15.44], [4.84, 0.93, 16.1], [1.61, 2.8, 17.42], [4.84, 0.93, 18.08], [3.23, 1.86, 18.74], [4.86, 0.93, 20.03], [3.24, 1.87, 20.67], [1.61, 2.8, 21.38], [3.43, 1.81, 22.49], [3.32, 0.01, 23.2], [4.59, 1.11, 24.21], [1.62, 4.66, 6.94], [0.0, 5.59, 7.57], [3.23, 3.73, 8.23], [0.0, 5.59, 9.54], [3.23, 3.73, 10.2], [1.61, 4.66, 10.84], [3.23, 3.73, 12.15], [1.61, 4.66, 12.81], [0.0, 5.59, 13.47], [1.61, 4.66, 14.78], [0.0, 5.59, 15.44], [3.23, 3.73, 16.1], [0.0, 5.59, 17.42], [3.23, 3.73, 18.08], [1.61, 4.66, 18.74], [3.22, 3.71, 20.02], [1.62, 4.65, 20.76], [6.44, 5.6, 21.33], [1.49, 4.68, 22.81], [1.56, 2.8, 23.45], [3.19, 3.57, 23.94], [0.0, 7.45, 6.94], [4.84, 8.38, 7.57], [1.62, 6.52, 8.23], [4.84, 8.38, 9.54], [1.62, 6.52, 10.2], [0.0, 7.45, 10.84], [1.61, 6.52, 12.15], [0.0, 7.45, 12.81], [4.84, 8.39, 13.47], [0.0, 7.45, 14.78], [4.84, 8.39, 15.44], [1.61, 6.52, 16.1], [4.84, 8.39, 17.42], [1.61, 6.52, 18.08], [0.0, 7.45, 18.74], [1.59, 6.54, 20.02], [6.44, 7.45, 20.66], [4.8, 8.4, 21.34], [6.36, 7.45, 22.54], [6.36, 5.63, 23.25], [1.32, 6.7, 24.0], [4.84, 4.66, 6.94], [3.23, 5.59, 7.57], [0.0, 3.73, 8.23], [3.23, 5.59, 9.54], [0.0, 3.73, 10.2], [4.84, 4.66, 10.84], [6.46, 3.73, 12.15], [4.84, 4.66, 12.81], [3.23, 5.59, 13.47], [4.84, 4.66, 14.78], [3.23, 5.59, 15.44], [6.46, 3.73, 16.1], [3.23, 5.59, 17.42], [0.0, 3.73, 18.08], [4.84, 4.66, 18.74], [0.02, 3.73, 20.03], [4.81, 4.68, 20.71], [3.19, 5.6, 21.22], [4.88, 4.67, 22.67], [4.8, 2.83, 23.25], [6.28, 3.77, 24.2], [3.23, 7.45, 6.94], [1.62, 8.38, 7.57], [4.85, 6.52, 8.23], [1.61, 8.38, 9.54], [4.85, 6.52, 10.2], [3.23, 7.45, 10.84], [4.84, 6.52, 12.15], [3.23, 7.45, 12.81], [1.61, 8.39, 13.47], [3.23, 7.45, 14.78], [1.61, 8.39, 15.44], [4.84, 6.52, 16.1], [1.61, 8.39, 17.42], [4.84, 6.52, 18.08], [3.23, 7.45, 18.74], [4.85, 6.54, 20.02], [3.21, 7.43, 20.72], [1.6, 8.37, 21.33], [3.2, 7.49, 22.76], [3.03, 5.62, 23.85], [4.96, 6.6, 24.21], [1.62, 10.25, 6.94], [0.0, 11.18, 7.57], [3.23, 9.32, 8.23], [0.0, 11.18, 9.54], [3.23, 9.32, 10.2], [1.61, 10.25, 10.84], [3.23, 9.32, 12.15], [1.61, 10.25, 12.81], [0.0, 11.18, 13.47], [1.61, 10.25, 14.78], [0.0, 11.18, 15.44], [3.23, 9.32, 16.1], [0.0, 11.18, 17.42], [3.23, 9.32, 18.08], [1.61, 10.25, 18.74], [3.22, 9.3, 20.03], [1.61, 10.25, 20.71], [0.03, 0.01, 21.33], [1.68, 10.17, 22.68], [1.58, 8.38, 23.25], [3.29, 9.35, 24.1], [4.84, 10.25, 6.94], [3.23, 11.18, 7.57], [0.0, 9.32, 8.23], [3.23, 11.18, 9.54], [0.0, 9.32, 10.2], [4.84, 10.25, 10.84], [6.46, 9.32, 12.15], [4.84, 10.25, 12.81], [3.23, 11.18, 13.47], [4.84, 10.25, 14.78], [3.23, 11.18, 15.44], [6.46, 9.32, 16.1], [3.23, 11.18, 17.42], [0.0, 9.32, 18.08], [4.84, 10.25, 18.74], [6.45, 9.32, 20.03], [4.87, 10.26, 20.71], [3.25, 11.13, 21.29], [4.87, 10.25, 22.71], [4.82, 8.37, 23.3], [6.42, 9.01, 24.1], [5.04, 1.73, 36.26], [5.73, 10.49, 36.15], [0.87, 1.35, 36.01], [4.58, 6.37, 35.76], [3.41, 8.75, 35.6], [6.02, 3.83, 35.74], [2.03, 5.38, 35.31], [3.34, 0.23, 35.69], [3.1, 2.87, 35.29], [1.45, 10.18, 35.08], [0.75, 7.93, 34.9], [6.37, 5.74, 34.28], [5.29, 1.8, 33.99], [4.22, 4.68, 33.61], [6.07, 10.12, 33.53], [1.56, 0.88, 33.42], [4.76, 7.51, 33.34], [2.52, 9.24, 33.07], [1.0, 3.62, 33.18], [1.92, 6.44, 32.8], [3.23, 2.61, 32.74], [3.96, 0.38, 32.18], [4.71, 9.32, 31.78], [6.01, 5.57, 31.76], [0.47, 8.28, 31.39], [5.28, 2.74, 31.41], [3.19, 4.51, 31.14], [6.42, 11.06, 31.07], [2.05, 1.66, 30.78], [3.72, 7.25, 30.77], [2.74, 9.96, 30.43], [1.51, 6.22, 30.43], [0.76, 4.01, 29.92], [6.4, 1.75, 29.48], [5.15, 9.11, 29.4], [4.19, 0.73, 29.11], [5.79, 6.33, 29.14], [1.56, 8.02, 28.85], [4.75, 3.55, 28.85], [2.68, 5.33, 28.48], [0.92, 10.87, 28.56], [1.92, 2.39, 28.17], [3.16, 9.8, 28.0], [4.01, 7.6, 27.36], [4.76, 5.37, 27.13], [5.99, 1.76, 27.05], [0.53, 4.29, 26.85], [5.24, 10.11, 26.88], [2.9, 0.5, 26.5], [0.24, 6.86, 26.63], [1.46, 9.17, 26.44], [3.77, 3.19, 26.45], [2.86, 5.53, 25.65], [1.6, 2.38, 25.73], [0.45, 0.15, 25.25]], "relaxed_positions_A": [[0.0, 1.86, 6.94], [4.84, 2.79, 7.57], [1.62, 0.93, 8.23], [4.84, 2.79, 9.54], [1.62, 0.93, 10.2], [0.0, 1.86, 10.84], [1.61, 0.93, 12.15], [0.0, 1.86, 12.81], [4.84, 2.8, 13.47], [0.0, 1.86, 14.78], [4.84, 2.8, 15.44], [1.61, 0.93, 16.1], [4.84, 2.8, 17.42], [1.61, 0.93, 18.08], [0.0, 1.86, 18.74], [1.63, 0.94, 20.05], [0.01, 1.87, 20.73], [4.89, 2.84, 21.34], [6.43, 1.92, 22.8], [0.11, 0.05, 23.56], [1.95, 1.06, 23.82], [3.23, 1.86, 6.94], [1.62, 2.79, 7.57], [4.85, 0.93, 8.23], [1.61, 2.79, 9.54], [4.85, 0.93, 10.2], [3.23, 1.86, 10.84], [4.84, 0.93, 12.15], [3.23, 1.86, 12.81], [1.61, 2.8, 13.47], [3.23, 1.86, 14.78], [1.61, 2.8, 15.44], [4.84, 0.93, 16.1], [1.61, 2.8, 17.42], [4.84, 0.93, 18.08], [3.23, 1.86, 18.74], [4.85, 0.93, 20.05], [3.24, 1.87, 20.66], [1.6, 2.81, 21.39], [3.36, 1.87, 22.51], [3.32, 0.02, 23.23], [4.58, 1.11, 24.23], [1.62, 4.66, 6.94], [0.0, 5.59, 7.57], [3.23, 3.73, 8.23], [0.0, 5.59, 9.54], [3.23, 3.73, 10.2], [1.61, 4.66, 10.84], [3.23, 3.73, 12.15], [1.61, 4.66, 12.81], [0.0, 5.59, 13.47], [1.61, 4.66, 14.78], [0.0, 5.59, 15.44], [3.23, 3.73, 16.1], [0.0, 5.59, 17.42], [3.23, 3.73, 18.08], [1.61, 4.66, 18.74], [3.22, 3.7, 20.04], [1.62, 4.67, 20.73], [6.44, 5.58, 21.37], [1.51, 4.67, 22.84], [1.61, 2.8, 23.32], [3.18, 3.53, 24.03], [0.0, 7.45, 6.94], [4.84, 8.38, 7.57], [1.62, 6.52, 8.23], [4.84, 8.38, 9.54], [1.62, 6.52, 10.2], [0.0, 7.45, 10.84], [1.61, 6.52, 12.15], [0.0, 7.45, 12.81], [4.84, 8.39, 13.47], [0.0, 7.45, 14.78], [4.84, 8.39, 15.44], [1.61, 6.52, 16.1], [4.84, 8.39, 17.42], [1.61, 6.52, 18.08], [0.0, 7.45, 18.74], [1.58, 6.54, 20.04], [6.44, 7.45, 20.67], [4.79, 8.41, 21.39], [6.37, 7.44, 22.58], [6.38, 5.63, 23.29], [1.33, 6.68, 24.08], [4.84, 4.66, 6.94], [3.23, 5.59, 7.57], [0.0, 3.73, 8.23], [3.23, 5.59, 9.54], [0.0, 3.73, 10.2], [4.84, 4.66, 10.84], [6.46, 3.73, 12.15], [4.84, 4.66, 12.81], [3.23, 5.59, 13.47], [4.84, 4.66, 14.78], [3.23, 5.59, 15.44], [6.46, 3.73, 16.1], [3.23, 5.59, 17.42], [0.0, 3.73, 18.08], [4.84, 4.66, 18.74], [0.01, 3.73, 20.05], [4.81, 4.68, 20.72], [3.2, 5.6, 21.23], [4.85, 4.67, 22.75], [4.8, 2.83, 23.28], [6.33, 3.76, 24.23], [3.23, 7.45, 6.94], [1.62, 8.38, 7.57], [4.85, 6.52, 8.23], [1.61, 8.38, 9.54], [4.85, 6.52, 10.2], [3.23, 7.45, 10.84], [4.84, 6.52, 12.15], [3.23, 7.45, 12.81], [1.61, 8.39, 13.47], [3.23, 7.45, 14.78], [1.61, 8.39, 15.44], [4.84, 6.52, 16.1], [1.61, 8.39, 17.42], [4.84, 6.52, 18.08], [3.23, 7.45, 18.74], [4.85, 6.54, 20.05], [3.22, 7.43, 20.72], [1.61, 8.37, 21.37], [3.2, 7.47, 22.84], [3.05, 5.62, 23.94], [4.98, 6.59, 24.29], [1.62, 10.25, 6.94], [0.0, 11.18, 7.57], [3.23, 9.32, 8.23], [0.0, 11.18, 9.54], [3.23, 9.32, 10.2], [1.61, 10.25, 10.84], [3.23, 9.32, 12.15], [1.61, 10.25, 12.81], [0.0, 11.18, 13.47], [1.61, 10.25, 14.78], [0.0, 11.18, 15.44], [3.23, 9.32, 16.1], [0.0, 11.18, 17.42], [3.23, 9.32, 18.08], [1.61, 10.25, 18.74], [3.22, 9.31, 20.05], [1.61, 10.25, 20.72], [0.03, 0.02, 21.36], [1.67, 10.18, 22.74], [1.57, 8.37, 23.26], [3.3, 9.37, 24.17], [4.84, 10.25, 6.94], [3.23, 11.18, 7.57], [0.0, 9.32, 8.23], [3.23, 11.18, 9.54], [0.0, 9.32, 10.2], [4.84, 10.25, 10.84], [6.46, 9.32, 12.15], [4.84, 10.25, 12.81], [3.23, 11.18, 13.47], [4.84, 10.25, 14.78], [3.23, 11.18, 15.44], [6.46, 9.32, 16.1], [3.23, 11.18, 17.42], [0.0, 9.32, 18.08], [4.84, 10.25, 18.74], [6.45, 9.31, 20.06], [4.87, 10.25, 20.72], [3.26, 11.14, 21.34], [4.88, 10.26, 22.77], [4.83, 8.37, 23.34], [6.44, 9.01, 24.15], [5.05, 1.73, 36.43], [5.75, 10.48, 36.33], [0.88, 1.35, 36.18], [4.59, 6.37, 35.93], [3.43, 8.75, 35.77], [6.03, 3.82, 35.91], [2.04, 5.37, 35.48], [3.35, 0.22, 35.86], [3.11, 2.86, 35.47], [1.46, 10.17, 35.25], [0.76, 7.92, 35.07], [6.38, 5.74, 34.45], [5.3, 1.8, 34.16], [4.23, 4.67, 33.78], [6.09, 10.11, 33.7], [1.57, 0.88, 33.59], [4.77, 7.51, 33.51], [2.53, 9.24, 33.25], [1.01, 3.62, 33.35], [1.94, 6.44, 32.97], [3.25, 2.61, 32.91], [3.97, 0.38, 32.35], [4.72, 9.32, 31.95], [6.02, 5.56, 31.93], [0.48, 8.28, 31.56], [5.3, 2.73, 31.58], [3.2, 4.5, 31.31], [6.43, 11.06, 31.24], [2.07, 1.66, 30.95], [3.72, 7.25, 30.95], [2.74, 9.94, 30.6], [1.52, 6.2, 30.6], [0.76, 4.0, 30.12], [6.42, 1.75, 29.67], [5.17, 9.11, 29.55], [4.19, 0.72, 29.23], [5.77, 6.3, 29.31], [1.56, 8.0, 29.02], [4.76, 3.53, 28.99], [2.64, 5.32, 28.6], [0.92, 10.86, 28.69], [1.93, 2.38, 28.34], [3.15, 9.77, 28.14], [4.02, 7.58, 27.54], [4.75, 5.35, 27.29], [6.01, 1.7, 27.21], [0.5, 4.23, 26.96], [5.22, 10.16, 27.01], [2.89, 0.44, 26.59], [0.26, 6.77, 26.76], [1.38, 9.13, 26.58], [3.79, 3.14, 26.58], [2.87, 5.46, 25.75], [1.59, 2.29, 25.96], [0.42, 0.13, 25.34]], "largest_force_eV_per_A": 0.053}, "run_times": ["structure search with the learned potential PET-MAD and D3 (223 atoms): 914 s on 16 vCPUs (AMD EPYC).", "r²SCAN+rVV10 potentials and edges of a bulk crystal in our DFT code (3 atoms): 4 s on 16 vCPUs (AMD EPYC).", "HSE06 band edges of a bulk crystal in our DFT code (3 atoms): 4 s on 16 vCPUs (AMD EPYC).", "r²SCAN+rVV10 relaxation of a slab in our DFT code, 3 runs (223 atoms): 1,286 to 1,490 s each on 16 vCPUs (AMD EPYC).", "r²SCAN+rVV10 single point of a slab in our DFT code, 7 runs (55 to 223 atoms): 29 to 532 s each on 16 vCPUs (AMD EPYC).", "r²SCAN+rVV10 relaxation of a slab in our DFT code, 4 runs (55 to 168 atoms): 48 to 107 s each on 16 vCPUs (AMD EPYC, Intel Xeon)."]}